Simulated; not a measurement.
{"formula": "InRhI6", "space_group": "C2", "property": "effective masses", "method": {"name": "r²SCAN+rVV10 without spin–orbit coupling or phonons, as the bare bands' conductivity masses, averaged over each edge's carriers at 300 K", "program": "The DFT code and BoltzTraP2 26.3.1", "known_error": "We have no test on the edges of a gap that may lie between d levels, whose masses depend strongly on the functional."}, "notes": ["The layers lie in the ab plane.", "A carrier's mass is the harmonic mean over directions.", "The distance to the next band is the least at one k-point, among the states within 0.1 eV of the edge.", "Spin–orbit coupling on its heavy atoms can change the masses markedly.", "Coordinates of k are in the reciprocal axes of the conventional cell.", "The remaining notes are on the crystal's structure and ground state.", "In our tests on compounds of Rh, Ir, Pd, Pt or Au with oxygen or a halogen, the gap in r²SCAN+rVV10 was typically 30 to 50% narrower than HSE06's, which may itself be too wide.", "With spin–orbit coupling a gap in r²SCAN+rVV10 is usually too narrow, so it needn't be nearer the real one than the gap without."], "structure": {"cell": {"a": 7.084, "b": 12.219, "c": 7.026, "beta": 108.83}, "sites": [["In", "2a", 0, 0, 0], ["Rh", "2a", 0, 0.6662, 0], ["I", "4c", 0.2258, 0.8206, 0.2411], ["I", "4c", 0.2311, 0.5132, 0.239], ["I", "4c", 0.2319, 0.6653, 0.7647]], "relaxed_in": "r²SCAN+rVV10", "starting_structure": "a guess, made by putting other elements into another crystal's structure, and relaxing or resizing it with learned potentials"}, "values": {"electron_mass_mₑ": 1.4, "electron_masses_by_direction_mₑ": {"at 6° from [101]": 0.81, "along b": 1.4, "at 6° from [10−1]": 4.8}, "electron_mass_within_layers_mₑ": 1.7, "electron_density_of_states_mass_mₑ": 3.3, "effective_density_of_conduction_states_at_300_K_per_cm3": 1.5e+20, "conduction_bottom_at": "zone-boundary point k = (0.5, 0.5, 0)", "distance_to_the_next_conduction_band_eV": 0.13, "hole_mass_mₑ": 2.0, "hole_masses_by_direction_mₑ": {"along [101]": 0.93, "along b": 3.6, "along [10−1]": 8.3}, "hole_mass_within_layers_mₑ": 2.7, "hole_density_of_states_mass_mₑ": 4.3, "effective_density_of_valence_states_at_300_K_per_cm3": 2.2e+20, "valence_top_at": "zone-boundary point k = (0, 1, 0)", "distance_to_the_next_valence_band_eV": 0.14}, "ground_state": {"method": "r²SCAN+rVV10", "program": "dft", "energy_above_hull_meV_per_atom": 3, "magnetic_order": "none"}, "run_times": {"this_property": ["r²SCAN+rVV10 single point with band energies, 5 runs (8 atoms, 36 k-points): from 11 s (bands at 64 k-points) to 47 s (bands at 272 k-points) on 16 vCPUs, summing to 2.2 min.", "BoltzTraP2, band interpolation and Boltzmann transport (8 atoms, 7 bands, 596 irreducible k-points): 7 s on 4 vCPUs (AMD EPYC).", "Together these used 36 vCPU-minutes."]}}